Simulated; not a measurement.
{"reaction": "SiH2Cl2 + F → SiHCl2 + HF", "what": "Abstraction in the gas: F takes H from Si.", "about": "One reaction of two uncharged molecules in the gas. The first is a precursor for atomic layer or chemical vapour deposition, a fragment of one or the product of its earlier exchanges, and the other a co-reactant, etchant, by-product or radical that it may meet. Such reactions run where doses overlap, and are only analogues of those on a surface. The reaction was listed by rule, so the same pair may react faster in another way, and its molecules may never have been made. Each is taken as a monomer, though some, such as BH3 and many of Al's, dimerise. Formulas show which atoms are joined, and no multiple bonds.", "method": {"program": "PySCF 2.15.1, in Gaussian basis sets with density fitting. Elements beyond Kr have scalar-relativistic core potentials, and lighter ones no relativity.", "search": "The learned potential OrbMol-v2 searched each molecule's shapes, conformers and spins. It sought the path from random guesses with the bonds half made, and by drawing the free molecules together, and followed each saddle down on both sides. Isomers of one complex are taken to interconvert freely.", "structures": "The lowest few forms of each molecule and the lowest path's saddles were relaxed in ωB97X-D3(BJ), in def2-TZVP with def2-SVP on C and H. So were that path's intermediates, and the reactants' complex and the deepest one where the potential binds them by over 34 kJ/mol, in one whole spin. That functional also gave the harmonic vibrations (by finite differences), the dipoles, the Mayer bond orders and the Hirshfeld charges, whose free atoms are spherical, spin-restricted Hartree–Fock ones.", "energies": "Single points on those structures in def2-TZVPD, with no counterpoise correction. ωB97M-V is the main method, and each molecule has the spin that is lowest in it. Open shells are unrestricted, and so is a singlet saddle, pair's complex or molecule with a partly filled d shell, where ωB97X-D3(BJ) finds that lower. Those states were tested for stability only in that functional, from which the others start. The d⁰ molecules of Cr, Ru and Os were tested too, unless a doubt says otherwise, but are taken as open shells only where all four functionals prefer that by 8 kJ/mol or more, since exact exchange favours it. Other singlet molecules are restricted and untested. r²SCAN has no exact exchange, and usually puts barriers too low. Spin–orbit coupling is left out, but for the levels of free O, OH and halogen atoms, which are from separate first-order PBE0 runs in our DFT code.", "CCSD(T)": "On restricted Hartree–Fock orbitals with a frozen core, in def2-TZVPP, plus MP2's change on going to def2-QZVPP. It isn't extrapolated to a complete basis. Transition metals' outer s and p shells, and the d shells of Ga to Br and In to I, are correlated in these valence bases with no counterpoise correction, which overbinds their saddles and complexes (by up to 26 kJ/mol, or 39%, in a few tests in MP2).", "thermal_terms": "Ideal gases at 1 bar, of rigid rotors with unscaled harmonic vibrations, each in one conformer. The entropy of modes under about 100 cm⁻¹ is damped by Grimme's formula. All the methods share these terms."}, "known_errors": ["Against measurements on small molecules, ωB97M-V missed three of our five marks. Its reaction enthalpies are off by 7 kJ/mol on average (8%) in 27 cases with no transition metal, which passed, and by 20 (24%) in 14 with one, which missed. Its 16 rates of abstraction are off threefold on average, which passed. Its 12 other rates are off twentyfold, and their changes between like cases by 106%, which missed. The worst are its only two of transition metals: Ti(NMe2)4 with NH3 is ten million times too slow, for no known reason, and Fe(CO)4 with H2, which changes spin, 20,000 times too fast. Its 20 activation energies are off by 7 kJ/mol (42%), which missed. In that order CCSD(T), which lacks that Ti case, is off by 6%, 16%, elevenfold, eightfold and 21%. Four more cases have no calculated rate. Nearly all the rates are of silanes and germanes, and none is of Mo, W, Ru, Rh or Ir, nor of an exchange between centres, a silylation, an addition to an oxo or a transfer of O.", "In 47 random cases with a rate, most of them small, a separate search from other random starts gave one over ten times higher in 1 (2%), by 300,000 times, and over ten times lower in 2.", "DFT refines only the potential's lowest saddle for a stage, unless that fails. "], "molecules": {"SiH2Cl2": {"spin": "singlet", "reacting_bonds": ["Si–H 1.47 Å, order 0.94"], "charges_e": ["Si +0.35"], "dipole_D": 1.23, "symmetry_number": 2}, "F": {"spin": "doublet", "dipole_D": 0.0, "symmetry_number": 1}, "SiHCl2": {"spin": "doublet", "dipole_D": 1.08, "symmetry_number": 1}, "HF": {"spin": "singlet", "reacting_bonds": ["F–H 0.93 Å, order 0.97"], "charges_e": ["F -0.22"], "dipole_D": 1.9, "symmetry_number": 1}}, "reaction_enthalpy_at_298_K_kJ_mol": {"ωB97M-V": -174.7, "PW6B95-D3(BJ)": -183.1, "PBE0-D3(BJ)": -185.4, "r²SCAN-D4": -191.1, "CCSD(T)": -179.9, "range": "16.4 kJ/mol, 9% of their mean size", "signs": "agree"}, "of_which_zero_point_kJ_mol": -0.6, "reaction_entropy_at_298_K_J_mol_K": 24.8, "ωB97M-V_reaction_free_energy_at_1_bar_kJ_mol": {"100 °C": -184.0, "200 °C": -186.4, "300 °C": -188.9, "400 °C": -191.2}, "paths": [{"whole_spin": "doublet", "tries": 240, "path": "The lowest found, which DFT didn't confirm whole, so it has no rate. A lower one may exist.", "stages": [{"no_saddle_in_DFT": "The potential has one between the reactants' complex and the products' complex. DFT converged no saddle from it.", "electronic_energy_of_the_potentials_saddle_over_the_free_reactants_kJ_mol": {"ωB97M-V": -2.5, "PW6B95-D3(BJ)": -4.8, "PBE0-D3(BJ)": -3.9, "r²SCAN-D4": -8.8, "range": "6.3 kJ/mol, of values near zero", "signs": "agree"}}]}], "run_times": ["search over shapes, conformers and spins, with the learned potential OrbMol-v2, 3 runs (2 to 5 atoms): 12 to 14 s each on 4 vCPUs (AMD EPYC, Intel Xeon).", "ωB97X-D3(BJ) relaxations and vibrations, and single points in four functionals, in PySCF, 4 runs (1 to 5 atoms): 7 to 81 s each on 4 vCPUs (AMD EPYC, Intel Xeon).", "search for a reaction's path, with the learned potential OrbMol-v2, 2 runs (6 atoms): 108 to 221 s each on 16 vCPUs (AMD EPYC).", "ωB97X-D3(BJ) saddle search and vibrations, and single points in four functionals, in PySCF (6 atoms): 267 s on 8 vCPUs (AMD EPYC).", "CCSD(T) in a triple-zeta basis, and MP2 in that and a quadruple-zeta one, in PySCF, 4 runs (1 to 5 atoms): 4 to 118 s each on 4 vCPUs (AMD EPYC, Intel Xeon)."]}